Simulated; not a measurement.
{"kind": "a ferroelectric domain wall in a random alloy", "material": "Zr₀.₈₀₆Ce₀.₁₉₄O₂", "phase": "the polar orthorhombic phase (Pca2₁), with its long axis a, its polar and spacer layers of oxygen stacked along b, and its polar axis c. Its non-polar parent is taken as the cubic fluorite", "condition": "on its own relaxed lattice", "wall": "180° wall on (010), with the tetragonal pattern kept and the polar layers in register", "domains": "B is A under the operation (−a,b,−c) about a cation's site of the cubic fluorite. The tetragonal pattern is the oxygen columns' alternating shift along a.", "route": "As the wall moves, each oxygen stays within its own tetrahedron of cations.", "method": "Plane-wave PAW DFT at 0 K, with no applied field and no zero-point energy, in the DFT code, whose builds are named with the runs below. The main method is r²SCAN+rVV10, on whose forces the structures were relaxed. The periodic cell has 216 sites and two walls, and is 46 Å long. It holds one random arrangement (number 1), with the guests spread evenly over the planes, and its lattice is the single domain's, relaxed in the host's shape. The wall's energy is the mean of four walls, from two cells in which the domains have changed places, so that the alloy's local preference for either domain cancels. One wall was then put at four places, 5.1 Å apart, which climbing elastic bands join. The learned potential PET-MAD proposed starts and steps. It relaxed 6 shaken copies of each single domain, 11 of each place of the wall and several starting paths for each band, and DFT tried the lowest. A copy of a single domain in which a row had reversed wasn't counted, though in a rich alloy one can be lower. The values in r²SCAN, PBEsol, LDA and HSE06 are single points on the main method's structures, stretched as each one's lattice of the pure host is, which tend to agree better than separate relaxations would. At this wall the LDA can favour the form halfway through a step, where it usually has no point. So its barriers, which count from a band's ends, can lie far under its highest climbs, as they did by 21 to 69% in three alloys that are rich in Zr. In a rich alloy the pure host's stretch leaves the other methods under stress. The DFT code's energies are on a shifted 2×2×1 k-mesh, at a cutoff of 540 eV (510 in HSE06). Its search for lower electronic states was on for each of those points, which were closed shells, without spin.", "no_result": "As the two cells relaxed, 8 of their rows moved by over a third of a reversal. So little or none of the narrower domain may be left, and they give no energy of a wall.", "run_times": ["r²SCAN+rVV10 relaxation of the unit cell, with starts or steps proposed by the learned potential PET-MAD, and its Berry phases (12 atoms): 42 s on 8 vCPUs (AMD EPYC).", "r²SCAN+rVV10 relaxations and elastic bands of a clean wall in the DFT code, with starts or steps proposed by the learned potential PET-MAD and a rough term for long-range fields (108 atoms): 2,307 s on 16 vCPUs (AMD EPYC).", "r²SCAN+rVV10 single points, with a search for lower electronic states, 2 runs (108 to 216 atoms): 869 to 4,294 s each on 16 vCPUs (AMD EPYC, Intel Xeon).", "r²SCAN+rVV10 relaxations of the alloy's two single domains, in the DFT code, with starts or steps proposed by the learned potential PET-MAD (216 atoms): 1,138 s on 16 vCPUs (AMD EPYC).", "r²SCAN+rVV10 relaxations of the alloy with the wall at one place, in the DFT code, with starts or steps proposed by the learned potential PET-MAD, 5 runs (216 atoms): 491 to 908 s each on 16 vCPUs (AMD EPYC, Intel Xeon).", "r²SCAN+rVV10 elastic bands of one step of the wall, in the DFT code, with starts or steps proposed by the learned potential PET-MAD (216 atoms): 3,455 s on 16 vCPUs (AMD EPYC).", "r²SCAN relaxation of the unit cell, with starts or steps proposed by the learned potential PET-MAD, and its Berry phases (12 atoms): 49 s on 8 vCPUs (AMD EPYC).", "r²SCAN single points, with a search for lower electronic states (216 atoms): 1,976 s on 16 vCPUs (Intel Xeon).", "PBEsol relaxation of the unit cell, with starts or steps proposed by the learned potential PET-MAD, and its Berry phases (12 atoms): 51 s on 8 vCPUs (AMD EPYC).", "PBEsol single points, with a search for lower electronic states (216 atoms): 2,978 s on 16 vCPUs (Intel Xeon).", "LDA relaxation of the unit cell, with starts or steps proposed by the learned potential PET-MAD, and its Berry phases (12 atoms): 42 s on 8 vCPUs (AMD EPYC).", "LDA single points, with a search for lower electronic states (216 atoms): 1,987 s on 16 vCPUs (Intel Xeon).", "HSE06 relaxation of the unit cell, with starts or steps proposed by the learned potential PET-MAD (12 atoms): 51 s on 8 vCPUs (AMD EPYC).", "HSE06 single points, with a search for lower electronic states (216 atoms): 230 s on one H100."]}